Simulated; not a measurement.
{"film": "amorphous In–Ga oxide (In:Ga = 1:5)", "defect": "an oxygen vacancy", "series": "Oxygen vacancies in amorphous In–Ga oxide (In:Ga = 1:5), from site to site", "method": "Plane-wave PAW DFT in our DFT code, at the one k-point (¼, ¼, ¼) and at the film's own fixed lattice. r²SCAN found the structures, with the middle of a smooth cutoff at 330 eV in the searches and then at 540 eV. HSE06, DD-PBE0 and HISS are single points at those structures, at 510 eV. DD-PBE0 has 1/ε∞ = 0.298 of exact exchange, by the film's calculated ε∞, and HISS is a double range-separated hybrid. An even number of electrons was relaxed without spin, and then tested for a lower magnetic state in r²SCAN, but in the hybrids only at saddles with a narrow gap. \"HSE06, relaxed\" is no single point, but has each structure converged again in HSE06. At each charge DFT relaxed starting structures about the site, and for a full shell that stayed there a learned potential proposed more. The lowest form at the site was taken, which needn't be the lowest in the cell. Where hops were searched, it then settled, step by step, into any lower minimum that it reaches with its electrons kept, either over less than 0.2 eV or, if that minimum is no hop away, by a way no higher than its lowest hop. Values are for the settled form unless they say otherwise. A vacancy lies at that O site of the perfect film which is left over when all O are matched to those by the least movement, so it can move while trapped electrons stay on some of the same metals. An ionised one often settles at another site, and its main level then includes that move. Annealing, which wasn't done, would let an ionised one find lower sites and the glass close up further about it, and so raise its levels. A hop moves an O or H by over 1.5 Å to another site, or changes what an H is bonded to. It keeps any trapped electrons at every minimum and saddle on its way, and in r²SCAN has a barrier back of at least 0.15 eV. Its barrier is r²SCAN's highest saddle over the start, with no zero-point energy or correction for images. Where it has several, those within 0.1 eV of that one were tested too, and some lower ones, as where its prefactor is large. Its rate adds the waiting time over any of them that lengthens the wait by a quarter or more in some method. An untested one may still be the slowest. A rate is along that one way, and counts no time in any minimum but the start. A hop's end may fall further. A single hop may be undone, so these aren't the activation energies of diffusion. Climbing-image nudged elastic bands (NEBs) ran towards the likeliest neighbouring minima. A saddle was sought at each hump, and any that converged was relaxed down both sides, until saddles, or NEBs with no hump, joined the two ends, or a few rounds had run. The lowest hops found are given, with each sort of end in turn. Rates are from harmonic transition-state theory with quantum modes and no thermal expansion, times Skodje and Truhlar's tunnelling factor for a parabolic barrier. A prefactor is one saddle's rate divided by exp(−barrier/kT), so it includes the zero-point energy, which the barrier leaves out. Every method's rate has r²SCAN's prefactor, in which any other mode within 15 cm⁻¹ of zero counts as 15. The modes are the whole cell's, at the lower cutoff. Structures and charges are r²SCAN's. In, Ga and Zn count as bonded to O within 2.65, 2.35 and 2.5 Å, and to H within 2.45, 2.2 and 2.25. A bond to O is broken or made if it passes that by 0.15 Å on both sides. Coordinates are in Å from the O, the vacant site, the H or the middle of two H.", "film's_making": "The film is modelled by 8 cubic, periodic and stoichiometric cells of 180 atoms, with no surface and no hydrogen of their own. A learned potential cooled each from a melt, at 10 K/ps from 1,900 to 700 K, at no pressure. r²SCAN relaxed the cells to zero pressure, though a cube keeps a shear stress of about 1 GPa, and aged them: it put a vacancy (neutral, and +2) or a proton at each O, or a hydride beside each metal atom, relaxed, undid that and relaxed again, and kept any form that was over 0.04 eV lower with no O–O or metal–metal bond. A wider search can still find lower ones. A sputtered or ALD film isn't made so, and its structure may differ.", "known_errors": "At 34 sites r²SCAN's search was repeated with twice the effort and another seed. Of their 50 lowest barriers, 37 stayed within 0.05 eV. The rest moved by a median of 24%, and three several-fold, mostly as the defect began in another form. At the full cutoff and with opposite finite differences, 12 hops' r²SCAN prefactors moved by 0.08 of a decade (root mean square; 20%), but the harmonic approximation itself wasn't tested. Converged again in cells eight times as large, in r²SCAN at the lower cutoff, 61 barriers moved by 0.10 eV (root mean square; 12% of their mean), and most where the defect rearranges the film widely. Nine more had saddles whose filled level lay over r²SCAN's conduction edge or within 0.3 eV of it, and at least four of those ionised. Even with their electrons kept at the defect, the nine fell by 25% on average (17% in HSE06 at those structures), and two by over 75%. At the same structures, 31 r²SCAN barriers differed in VASP by 0.05 eV (root mean square; 6%). Against the RPA at the same structures, 36 barriers of defects with H were on average 12% lower in r²SCAN, and 7 to 8% in HSE06 and DD-PBE0, while HISS's scattered by 12%. For 24 of bare vacancies, the root mean square difference was 5% in HSE06 and DD-PBE0, 10% in r²SCAN and 14% in HISS. ", "lab_check": "We found no measured barrier or rate that is known to be this defect's, so these values are unchecked. Models of films' anneals and transistors' drift that were built on like calculations have missed their tests against measurements.", "cell": {"atoms": "In12 Ga60 O108", "side_Å": 13.06, "film's_density_g/cm³": 5.5}, "site": "cell 4, site 106 (Ga4), an O that was chosen at random, apart from its cell's others", "charges": [{"charge": "+2", "start": {"vacant_O_site_in_the_perfect_film": {"its_metals_(and_how_many_O_each_has)": "Ga at 1.86 Å (4 O), Ga at 1.97 Å (5 O), Ga at 2.11 Å (5 O), Ga at 2.30 Å (5 O)", "Bader_charge_e": -1.32, "electron's_potential_energy_over_the_mean_at_O_eV": 0.03}}, "search": "14 relaxations at neighbouring places, 26 NEBs and 29 saddles", "hops": [{"hop": "the vacancy moves", "saddles_on_the_way": 3, "at_the_highest": "a rearrangement on the way", "film's_change": {"furthest_move": "O by 2.47 Å", "move_over_0.5_Å": "15 O, 5 Ga and 3 In", "bonds_broken": "3 In–O and 9 Ga–O", "bonds_made": "8 In–O and 12 Ga–O"}, "saddle": {"its_unstable_mode_moves_most": "In", "moving_O's_metals": "Ga at 1.97 Å (5 O), Ga at 2.08 Å (5 O), In at 2.12 Å (4 O), In at 2.63 Å (7 O)", "atoms_within_3.5_Å_of_the_moving_O_xyz": "O 0.00 0.00 0.00; Ga -0.04 -1.95 0.29; Ga -2.03 0.04 -0.48; In 0.68 0.30 -1.99; In -0.65 2.00 1.58; O -2.00 -1.73 -0.02; O -1.34 0.26 -2.36; O 2.08 -1.13 -1.60; O -2.25 1.76 0.20; Ga 2.82 -0.56 0.10; O 1.85 -2.06 0.85; O -0.39 -2.01 2.12; O -0.08 3.12 -0.55; O -1.84 0.50 2.64; O -0.12 -3.26 -1.04; O 3.19 1.22 -0.43", "imaginary_wavenumber_cm⁻¹": 53}, "end": {"metals_about_the_emptied_site": "Ga3"}, "end_over_the_start_eV": {"r²SCAN": -0.33, "HSE06": -0.08, "DD-PBE0": 0.03, "HISS": 0.32, "HSE06, relaxed": -0.07}, "barrier_eV": {"r²SCAN": 0.51, "HSE06": 0.7, "DD-PBE0": 0.79, "HISS": 0.99, "HSE06, relaxed": 0.69}, "barrier's_range_across_methods": {"eV": 0.48, "percent_of_their_mean": 66}, "repeats": [{"method": "r²SCAN in VASP 6.6.1, with its usual PAW potentials (In_d, Ga_d, Zn, O and H), at 600 eV and at the same k-point and structures. Where a filled level lies within 0.5 eV of the conduction edge, the lower of a singlet and a triplet is taken. A charged cell's PBEsol start warns of BRMIX, as it begins from neutral atoms.", "barrier_eV": 0.37}], "zero-point_change_eV": -0.1, "other_saddles_that_slow_it": [{"over_r²SCAN's_highest_eV": {"r²SCAN": -0.14, "HSE06": -0.03, "DD-PBE0": 0.0, "HISS": 0.11}, "imaginary_wavenumber_cm⁻¹": 105, "zero-point_change_eV": -0.15, "prefactor_THz": {"100 °C": 140.0, "250 °C": 69.0, "400 °C": 50.0}}], "rates": {"100 °C": {"prefactor_THz": 53.0, "log10_of_the_rate_per_second": {"r²SCAN": 6.8, "HSE06": 4.2, "DD-PBE0": 2.9, "HISS": -0.8, "HSE06, relaxed": 4.3}, "range_in_decades": 7.6}, "250 °C": {"prefactor_THz": 34.0, "log10_of_the_rate_per_second": {"r²SCAN": 8.6, "HSE06": 6.7, "DD-PBE0": 5.8, "HISS": 3.1, "HSE06, relaxed": 6.8}, "range_in_decades": 5.5}, "400 °C": {"prefactor_THz": 28.0, "log10_of_the_rate_per_second": {"r²SCAN": 9.6, "HSE06": 8.1, "DD-PBE0": 7.3, "HISS": 5.3, "HSE06, relaxed": 8.1}, "range_in_decades": 4.3}}, "notes": ["Its rates count the other saddle given too, while the barrier and the prefactor beside them are those of r²SCAN's highest alone. A height over it is from single points at both saddles, as the search left them, with spin tested only at a narrow gap. Relaxed HSE06 takes HSE06's."]}, {"hop": "the vacancy moves", "saddles_on_the_way": 4, "at_the_highest": "a rearrangement on the way", "film's_change": {"furthest_move": "O by 2.34 Å", "move_over_0.5_Å": "17 O, 8 Ga and 3 In", "bonds_broken": "4 In–O and 9 Ga–O", "bonds_made": "7 In–O and 10 Ga–O"}, "saddle": {"its_unstable_mode_moves_most": "Ga", "moving_O's_metals": "Ga at 1.86 Å (5 O), Ga at 1.97 Å (5 O), In at 2.10 Å (5 O)", "atoms_within_3.5_Å_of_the_moving_O_xyz": "O 0.00 0.00 0.00; Ga -1.68 0.41 -0.70; Ga -0.51 -0.61 1.80; In 1.96 -0.76 -0.09; O 1.41 -0.85 2.00; O -2.42 -0.67 0.74; Ga -0.29 -2.11 -1.79; O -1.88 -1.17 -1.78; Ga -0.37 2.55 1.25; O -0.84 1.11 2.51; O -1.94 2.18 0.24; O -1.42 1.38 -2.31; O 1.52 -1.74 -2.02; O 3.04 1.03 -0.36; O -0.79 -3.19 -0.40; O 0.64 3.17 -0.86; O 1.35 2.46 1.98", "imaginary_wavenumber_cm⁻¹": 107}, "end": {"metals_about_the_emptied_site": "InGa2"}, "end_over_the_start_eV": {"r²SCAN": -1.12, "HSE06": -1.0, "DD-PBE0": -0.98, "HISS": -0.89, "HSE06, relaxed": -1.0}, "barrier_eV": {"r²SCAN": 0.8, "HSE06": 1.07, "DD-PBE0": 1.19, "HISS": 1.48, "HSE06, relaxed": 1.07}, "barrier's_range_across_methods": {"eV": 0.69, "percent_of_their_mean": 61}, "zero-point_change_eV": -0.16, "other_saddles_that_slow_it": [{"over_r²SCAN's_highest_eV": {"r²SCAN": -0.02, "HSE06": -0.06, "DD-PBE0": -0.09, "HISS": -0.12}, "imaginary_wavenumber_cm⁻¹": 45, "zero-point_change_eV": -0.13, "prefactor_THz": {"100 °C": 3300.0, "250 °C": 1900.0, "400 °C": 1500.0}}, {"over_r²SCAN's_highest_eV": {"r²SCAN": -0.05, "HSE06": -0.17, "DD-PBE0": -0.23, "HISS": -0.38}, "imaginary_wavenumber_cm⁻¹": 148, "zero-point_change_eV": -0.09, "prefactor_THz": {"100 °C": 1300.0, "250 °C": 930.0, "400 °C": 820.0}}], "rates": {"100 °C": {"prefactor_THz": 3900.0, "log10_of_the_rate_per_second": {"r²SCAN": 4.5, "HSE06": 1.1, "DD-PBE0": -0.5, "HISS": -4.4, "HSE06, relaxed": 1.0}, "range_in_decades": 8.9}, "250 °C": {"prefactor_THz": 2000.0, "log10_of_the_rate_per_second": {"r²SCAN": 7.2, "HSE06": 4.9, "DD-PBE0": 3.8, "HISS": 1.0, "HSE06, relaxed": 4.8}, "range_in_decades": 6.2}, "400 °C": {"prefactor_THz": 1500.0, "log10_of_the_rate_per_second": {"r²SCAN": 8.8, "HSE06": 7.0, "DD-PBE0": 6.2, "HISS": 4.0, "HSE06, relaxed": 7.0}, "range_in_decades": 4.8}}, "notes": ["Its prefactor is unusually large, as the modes are much softer at the saddle. The harmonic rate may be too high.", "Its rates count the other saddles given too, while the barrier and the prefactor beside them are those of r²SCAN's highest alone. A height over it is from single points at both saddles, as the search left them, with spin tested only at a narrow gap. Relaxed HSE06 takes HSE06's."]}, {"hop": "the vacancy moves", "saddles_on_the_way": 2, "film's_change": {"furthest_move": "O by 1.88 Å", "move_over_0.5_Å": "4 O and 2 Ga", "bonds_broken": "2 Ga–O", "bonds_made": "1 In–O and 5 Ga–O"}, "saddle": {"its_unstable_mode_moves_most": "O", "moving_O's_metals": "Ga at 1.91 Å (5 O), Ga at 1.93 Å (5 O), Ga at 2.10 Å (5 O)", "atoms_within_3.5_Å_of_the_moving_O_xyz": "O 0.00 0.00 0.00; Ga -1.28 -1.36 0.43; Ga 0.61 1.68 0.71; Ga -1.27 0.67 -1.54; O -0.01 2.17 -1.09; O -1.72 -1.16 -1.39; Ga 2.12 -1.24 -1.09; O -0.36 -1.77 2.08; O 1.01 0.93 2.44; Ga 1.19 -0.92 2.62; O 1.43 -0.60 -2.69; O 2.49 2.12 0.48; O 1.64 -2.84 -0.51; O -2.97 -0.78 1.30", "imaginary_wavenumber_cm⁻¹": 137}, "end": {"metals_about_the_emptied_site": "Ga3"}, "end_over_the_start_eV": {"r²SCAN": 0.43, "HSE06": 0.48, "DD-PBE0": 0.51, "HISS": 0.62, "HSE06, relaxed": 0.48}, "barrier_eV": {"r²SCAN": 0.8, "HSE06": 0.91, "DD-PBE0": 0.96, "HISS": 1.11, "HSE06, relaxed": 0.91}, "barrier's_range_across_methods": {"eV": 0.32, "percent_of_their_mean": 34}, "zero-point_change_eV": -0.06, "rates": {"100 °C": {"prefactor_THz": 42.0, "log10_of_the_rate_per_second": {"r²SCAN": 2.9, "HSE06": 1.4, "DD-PBE0": 0.7, "HISS": -1.4, "HSE06, relaxed": 1.4}, "range_in_decades": 4.3}, "250 °C": {"prefactor_THz": 33.0, "log10_of_the_rate_per_second": {"r²SCAN": 5.8, "HSE06": 4.8, "DD-PBE0": 4.3, "HISS": 2.8, "HSE06, relaxed": 4.8}, "range_in_decades": 3.0}, "400 °C": {"prefactor_THz": 30.0, "log10_of_the_rate_per_second": {"r²SCAN": 7.5, "HSE06": 6.7, "DD-PBE0": 6.3, "HISS": 5.2, "HSE06, relaxed": 6.7}, "range_in_decades": 2.4}}}]}, {"charge": "0", "start": {"vacant_O_site_in_the_perfect_film": {"its_metals_(and_how_many_O_each_has)": "Ga at 1.86 Å (4 O), Ga at 1.97 Å (5 O), Ga at 2.11 Å (5 O), Ga at 2.30 Å (5 O)", "Bader_charge_e": -1.32, "electron's_potential_energy_over_the_mean_at_O_eV": 0.03}, "trapped_electrons": {"of_the_highest_filled_level": "Ga with 3 O has 34% (and gains 0.95 e), Ga with 4 O has 7% (and gains 0.18 e)", "closest_of_those_metals": "Ga–Ga at 3.07 Å, against 3.43 in the perfect film"}}, "search": "15 relaxations at neighbouring places, 16 NEBs and 22 saddles", "ionising": "It can give electrons to the conduction band. In r²SCAN the lowest such way found has its top 0.75 eV over the start. That is only an upper bound, and has no rate, since the band lies well over its true edge at this k-point.", "hops": "None with a converged saddle and its electrons trapped all the way was found within about 3.5 eV, which doesn't show that there is none."}], "note_on_the_runs": "A run of rough relaxations has up to four, with the time of all and the steps of the longest.", "run_times": ["rough r²SCAN relaxations of a search, in our DFT code, 8 runs (179 atoms): 462 to 3,906 s each on 4 vCPUs (AMD EPYC, Intel Xeon).", "rough r²SCAN bands, with their saddles and descents, in our DFT code, 39 runs (179 atoms): 244 to 7,812 s each on 4 vCPUs (AMD EPYC, Intel Xeon).", "rough r²SCAN bands, with their saddles and descents, in our DFT code, 3 runs (179 atoms): 368 to 1,758 s each on 8 vCPUs (Intel Xeon).", "r²SCAN saddle search and single point, in our DFT code, 4 runs (179 atoms): 321 to 860 s each on 8 vCPUs (Intel Xeon).", "single points in HSE06, DD-PBE0, HISS, with the search for lower states, in our DFT code, 6 runs (179 atoms): 41 to 54 s each on one H100.", "HSE06 saddle search and single point, in our DFT code, 3 runs (179 atoms): 32 to 38 s each on one H100.", "r²SCAN relaxation and single point, in our DFT code, 3 runs (179 atoms): 209 to 487 s each on 8 vCPUs (AMD EPYC, Intel Xeon).", "HSE06 relaxation and single point, in our DFT code, 3 runs (179 atoms): 22 to 28 s each on one H100.", "the whole cell's rough r²SCAN force constants, by finite differences, in our DFT code, 4 runs (179 atoms): 191 to 209 s each on one H100.", "the whole cell's rough r²SCAN force constants, by finite differences, in our DFT code, 3 runs (179 atoms): 3,460 to 6,915 s each on 16 vCPUs (AMD EPYC, Intel Xeon).", "single points in r²SCAN, HSE06, DD-PBE0, HISS, with the search for lower states, in our DFT code, 5 runs (179 atoms): 42 to 61 s each on one H100."]}